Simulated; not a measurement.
{"formula": "Fr2KGaCl6", "space_group": "Fm-3m", "property": "Bader charges", "method": {"name": "r²SCAN+rVV10, with Bader's analysis of the density", "program": "our DFT code", "known_error": "In our tests on over 100 crystals, our DFT code's and VASP's mean charges of an element differed by 0.01 e in the median, and by about 0.3 e at most, in perchlorates, where our DFT code's match a calculation with all the electrons."}, "notes": ["A Bader charge is not an oxidation state: in a salt it's usually smaller, and in an alloy it also counts how the atoms share the space.", "Our own script averages the atoms' charges, and gives any maximum of the density on a bond between two like atoms of a non-metal or metalloid to those atoms.", "The values leave out spin–orbit coupling.", "The remaining notes are on the crystal's structure and ground state.", "Nearly all the compounds of Fr from which the hull is built are copies of like elements' compounds, so a missing competing phase is likelier than usual.", "The gap of a halide in r²SCAN+rVV10 is typically 25 to 35% too narrow, by our tests."], "values": {"mean_charges_e": {"Fr": 0.89, "K": 0.84, "Ga": 1.72, "Cl": -0.72}, "mean_basin_volumes_Å3": {"Fr": 42.5, "K": 19.2, "Ga": 8.9, "Cl": 31.6}}, "structure": {"cell": {"a": 10.657}, "sites": [["Fr", "8c", 0.25, 0.25, 0.25], ["K", "4a", 0, 0, 0], ["Ga", "4b", 0.5, 0.5, 0.5], ["Cl", "24e", 0.2774, 0, 0]], "relaxed_in": "r²SCAN+rVV10", "starting_structure": "a guess, made by putting other elements into another crystal's structure, with its cell estimated from like compounds, by learned potentials and a fit to DFT's volumes"}, "ground_state": {"method": "r²SCAN+rVV10", "program": "our DFT code", "energy_above_hull_meV_per_atom": 10, "magnetic_order": "none"}, "run_times": {"this_property": ["Our DFT code, r²SCAN+rVV10 single point with Bader charges (10 atoms, 5×5×5 k-mesh): 34 s on 4 vCPUs (Intel Xeon)."]}}